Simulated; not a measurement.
{"formula": "LiY3SiS7", "space_group": "P6_3", "property": "band gap", "method": {"name": "HSE06, without phonons or spin–orbit coupling, but for the values that name the coupling", "program": "dft", "known_error": "In our tests on 150 semiconductors to which it gave 1 to 4 eV, HSE06 missed the measured gap by 0.3 eV on average, and was up to about 1 eV too narrow in ionic ones."}, "notes": ["HSE06's band edges were sought on its k-mesh, at points where the ground state's bands lie at or near their edges, and where its own levels pointed to a narrower gap. So a place that symmetry doesn't fix is usually taken from those bands, and is only rough.", "Coordinates of k are in the reciprocal axes of the conventional cell."], "structure": {"cell": {"a": 9.818, "c": 5.747}, "sites": [["Li", "2a", 0, 0, 0], ["Y", "6c", 0.1339, 0.3592, 0.2817], ["Si", "2b", "1/3", "2/3", 0.8667], ["S", "2b", "1/3", "2/3", 0.5004], ["S", "6c", 0.0946, 0.2484, 0.7358], ["S", "6c", 0.1056, 0.5817, 0.0146]], "relaxed_in": "r²SCAN", "starting_structure": "a guess, made by putting other elements into another crystal's structure, and relaxing or resizing it with learned potentials"}, "values": {"band_gap_eV": 3.25, "gap_type": "indirect", "valence_top_at": "near k = (0, 0, 0.07)", "conduction_bottom_at": "K", "least_direct_gap_eV": 3.32, "least_direct_gap_at": "K", "band_gap_with_spin_orbit_eV": 3.21}, "ground_state": {"method": "r²SCAN", "program": "dft", "energy_above_hull_meV_per_atom": 0, "band_gap_eV": 2.68, "magnetic_order": "none"}, "notes_on_the_results": {"notes": ["The gap with spin–orbit coupling is HSE06's, less the 0.04 eV that the coupling takes from the gap in r²SCAN on this structure."]}, "run_times": {"this_property": ["HSE06 single point with band energies (24 atoms, 36 k-points, bands at 4 k-points): 43 s on 16 vCPUs (AMD EPYC).", "r²SCAN+SOC single point with band energies (24 atoms, 36 k-points, with a search for the band edges over many further k-points): 85 s on 16 vCPUs (Intel Xeon).", "Together these used 34 vCPU-minutes.", "Of these, the runs added for a study of the band edges with spin–orbit coupling (methods run: r²SCAN+SOC) used 23 vCPU-minutes.", "A calculation may also rest on runs that weren't added for it."]}}